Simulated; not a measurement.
{"series": "Bi clusters on Si(111), with one CH₃ on each top Si atom", "what_changes": "the number of atoms", "about": "These values are gathered from the members' own records, and the series may have further members that aren't given here. A pair of members is compared in the methods that have both. The methods disagree on it if two put it in opposite orders, each by more than any stated margin, and it's otherwise too close to tell if one is within that margin. Signs are counted likewise. A percentage is null where the mean size is within the margin. Agreement between methods doesn't show that they're right.", "quantities": [{"quantity": "heaped less flat, for the whole cluster (positive if flat is lower), in eV", "methods_and_checks": ["Slab DFT in our DFT code, on the lowest flat and heaped clusters that a search with learned potentials and DFT found. Each semilocal method relaxed those, and any hybrid's or VASP's values are single points. A positive binding is a gain. One that breaks or much stretches a bond of the slab counts as reacted, and is used only where no other was found, or where most clusters react. A cluster is heaped if an atom sits on top of others, or stands over 1.2 Å above one and clearly further from the slab, so an upright one counts. Any other is called flat, and can be tilted, puckered or even three-dimensional. Either may be a saddle. This method missed our own marks against measurements. In r²SCAN+rVV10, dimers' binding on metals had a median error of 47% (0.09 eV; always guessing the measured median gives 34%), too strong in 6 of 14, with the right sign in 10 of 11 changes over 0.1 eV. Lone atoms' binding, nearly all on metals, had a median error of 26% (0.53 eV; always guessing the measured median gives 15%), too strong in 21 of 26, with the right sign in 48 of 62 changes over 0.1 eV. Whether the flat cluster of six is the lower gave the observed wetting in 50 of 59 pairs, and wrongly said 'wets' in 9 and 'does not wet' in 0, while guessing that metals alone are wetted gets 50. No nitride, silica or passivated face was among these. The search can miss a form's lowest cluster, and the slab, its mesh or a sheet's cell can be too small. A search of twice the effort from another seed, on 25 random pairs whose surface mostly stays intact, ended over 0.1 eV lower for 8 of 129 structures and as much higher for 1 (by at most 1.2 eV, or 11% of that one's binding against free atoms). It found 6 forms that the first hadn't, and missed 3. With a denser mesh (and a metal one layer thicker) or a wider sheet, the binding per atom of 12 clusters of four against free atoms moved by at most 0.09 eV (2%). Heaped less flat moved by at most 0.11 eV (10% of its mean size), but for one case whose new search missed the lowest heap, by 2.0 eV."], "members": [{"member": "2 atoms", "note": "A cluster on top may be only metastable, and bindings can't be compared between metals here.", "r²SCAN+rVV10": 0.08, "PBEsol": 0.01, "rev-vdW-DF2": 0.07, "HSE06+D3(BJ)": 0.12}, {"member": "3 atoms", "note": "A cluster on top may be only metastable, and bindings can't be compared between metals here.", "r²SCAN+rVV10": 0.08, "PBEsol": 0.03, "rev-vdW-DF2": 0.08}, {"member": "4 atoms", "note": "A cluster on top may be only metastable, and bindings can't be compared between metals here.", "r²SCAN+rVV10": -1.52, "PBEsol": -1.87, "rev-vdW-DF2": -1.68, "HSE06+D3(BJ)": -1.59}, {"member": "5 atoms", "note": "A cluster on top may be only metastable, and bindings can't be compared between metals here.", "r²SCAN+rVV10": -0.99, "PBEsol": -1.04, "rev-vdW-DF2": -0.83}], "agreement": {"margin": 0.05, "all methods": {"on_each_member's_sign": {"agree": 2, "disagree": 0, "too_close_to_tell": 2}, "on_each_pair's_order": {"agree": 5, "disagree": 0, "too_close_to_tell": 1}}, "PBEsol against r²SCAN+rVV10": {"on_each_member's_sign": {"agree": 2, "disagree": 0, "too_close_to_tell": 2}, "on_each_pair's_order": {"agree": 5, "disagree": 0, "too_close_to_tell": 1}, "mean_difference": -0.13, "mean_absolute_difference_as_percent_of_the_mean_size": 19.5, "mean_absolute_difference_in_changes_between_members_as_percent_of_their_mean_size": 15.7}, "rev-vdW-DF2 against r²SCAN+rVV10": {"on_each_member's_sign": {"agree": 4, "disagree": 0}, "on_each_pair's_order": {"agree": 5, "disagree": 0, "too_close_to_tell": 1}, "mean_difference": -0.0025, "mean_absolute_difference_as_percent_of_the_mean_size": 12.4, "mean_absolute_difference_in_changes_between_members_as_percent_of_their_mean_size": 16.5}, "HSE06+D3(BJ) against r²SCAN+rVV10": {"on_each_member's_sign": {"agree": 2, "disagree": 0}, "on_each_pair's_order": {"agree": 1, "disagree": 0}, "mean_difference": -0.015, "mean_absolute_difference_as_percent_of_the_mean_size": 6.9, "mean_absolute_difference_in_changes_between_members_as_percent_of_their_mean_size": 6.9}}}, {"quantity": "binding of the last atom, against a lone adatom, in eV", "methods_and_checks": ["Slab DFT in our DFT code, on the lowest flat and heaped clusters that a search with learned potentials and DFT found. Each semilocal method relaxed those, and any hybrid's or VASP's values are single points. A positive binding is a gain. One that breaks or much stretches a bond of the slab counts as reacted, and is used only where no other was found, or where most clusters react. A cluster is heaped if an atom sits on top of others, or stands over 1.2 Å above one and clearly further from the slab, so an upright one counts. Any other is called flat, and can be tilted, puckered or even three-dimensional. Either may be a saddle. This method missed our own marks against measurements. In r²SCAN+rVV10, dimers' binding on metals had a median error of 47% (0.09 eV; always guessing the measured median gives 34%), too strong in 6 of 14, with the right sign in 10 of 11 changes over 0.1 eV. Lone atoms' binding, nearly all on metals, had a median error of 26% (0.53 eV; always guessing the measured median gives 15%), too strong in 21 of 26, with the right sign in 48 of 62 changes over 0.1 eV. Whether the flat cluster of six is the lower gave the observed wetting in 50 of 59 pairs, and wrongly said 'wets' in 9 and 'does not wet' in 0, while guessing that metals alone are wetted gets 50. No nitride, silica or passivated face was among these. The search can miss a form's lowest cluster, and the slab, its mesh or a sheet's cell can be too small. A search of twice the effort from another seed, on 25 random pairs whose surface mostly stays intact, ended over 0.1 eV lower for 8 of 129 structures and as much higher for 1 (by at most 1.2 eV, or 11% of that one's binding against free atoms). It found 6 forms that the first hadn't, and missed 3. With a denser mesh (and a metal one layer thicker) or a wider sheet, the binding per atom of 12 clusters of four against free atoms moved by at most 0.09 eV (2%). Heaped less flat moved by at most 0.11 eV (10% of its mean size), but for one case whose new search missed the lowest heap, by 2.0 eV."], "members": [{"member": "2 atoms", "note": "A cluster on top may be only metastable, and bindings can't be compared between metals here.", "r²SCAN+rVV10": 2.19, "PBEsol": 3.05, "rev-vdW-DF2": 2.88, "HSE06+D3(BJ)": 2.26}, {"member": "3 atoms", "note": "A cluster on top may be only metastable, and bindings can't be compared between metals here.", "r²SCAN+rVV10": 2.14, "PBEsol": 2.46, "rev-vdW-DF2": 2.22}, {"member": "4 atoms", "note": "A cluster on top may be only metastable, and bindings can't be compared between metals here.", "r²SCAN+rVV10": 3.32, "PBEsol": 4.01, "rev-vdW-DF2": 3.63}, {"member": "5 atoms", "note": "A cluster on top may be only metastable, and bindings can't be compared between metals here.", "r²SCAN+rVV10": 1.28, "PBEsol": 1.64, "rev-vdW-DF2": 1.49}, {"member": "6 atoms", "note": "A cluster on top may be only metastable, and bindings can't be compared between metals here.", "r²SCAN+rVV10": 2.33, "PBEsol": 2.92, "rev-vdW-DF2": 2.66}], "agreement": {"margin": 0.05, "all methods": {"on_each_member's_sign": {"agree": 5, "disagree": 0}, "on_each_pair's_order": {"agree": 8, "disagree": 1, "too_close_to_tell": 1}}, "PBEsol against r²SCAN+rVV10": {"on_each_member's_sign": {"agree": 5, "disagree": 0}, "on_each_pair's_order": {"agree": 8, "disagree": 1, "too_close_to_tell": 1}, "mean_difference": 0.564, "mean_absolute_difference_as_percent_of_the_mean_size": 25.0, "mean_absolute_difference_in_changes_between_members_as_percent_of_their_mean_size": 33.0}, "rev-vdW-DF2 against r²SCAN+rVV10": {"on_each_member's_sign": {"agree": 5, "disagree": 0}, "on_each_pair's_order": {"agree": 8, "disagree": 1, "too_close_to_tell": 1}, "mean_difference": 0.324, "mean_absolute_difference_as_percent_of_the_mean_size": 14.4, "mean_absolute_difference_in_changes_between_members_as_percent_of_their_mean_size": 31.4}}}]}